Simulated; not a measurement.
{"formula": "MgZr2Al3", "space_group": "R-3m", "property": "Bader charges", "method": {"name": "r²SCAN, with Bader's analysis of the density", "program": "our DFT code", "known_error": "In our tests on over 100 crystals, our DFT code's and VASP's mean charges of an element differed by 0.01 e in the median, and by about 0.3 e at most, in perchlorates, where our DFT code's match a calculation with all the electrons."}, "notes": ["A Bader charge is not an oxidation state: in a salt it's usually smaller, and in an alloy it also counts how the atoms share the space.", "Our own script averages the atoms' charges, and gives any maximum of the density on a bond between two like atoms of a non-metal or metalloid to those atoms.", "Electrons between the atoms, as in an electride, count as an atom's unless the density has a maximum there."], "values": {"mean_charges_e": {"Mg": 1.5, "Zr": 0.82, "Al": -1.04}, "mean_basin_volumes_Å3": {"Mg": 5.6, "Zr": 19.4, "Al": 22.2}}, "structure": {"cell": {"a": 5.394, "c": 13.226}, "sites": [["Mg", "3a", 0, 0, 0], ["Zr", "6c", 0, 0, 0.3759], ["Al", "9d", 0.5, 0, 0.5]], "relaxed_in": "r²SCAN", "starting_structure": "a guess, made by putting other elements into another crystal's structure, and relaxing or resizing it with learned potentials"}, "ground_state": {"method": "r²SCAN", "program": "our DFT code", "energy_above_hull_meV_per_atom": 60, "magnetic_order": "none"}, "run_times": {"this_property": ["Our DFT code, r²SCAN single point with Bader charges (6 atoms, 9×9×9 k-mesh): 13 s on 4 vCPUs (AMD EPYC)."]}}